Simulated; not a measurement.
{"material": "amorphous Ga₁₅Te₇₃.₁S₁₁.₉", "family": "chalcogenide glasses", "design": {"Ge": 0, "As": 0, "Sb": 0, "Si": 0, "Ga": 15, "chalcogens": {"Te": 86, "S": 14}}, "nominal_atomic_percent": {"Ga": 15, "Te": 73.1, "S": 11.9}, "method": "One small cell of this glass, which a learned potential quenched from the melt. r²SCAN-D3 in the DFT code relaxed the atoms without spin, in a cell whose volume the potential had set, and HSE06 was run on the result. A gap lies between a cell's highest filled and lowest empty levels at Γ. The gap without tail states leaves about four orbitals per hundred atoms out of each band. The formation energy is from the elements' crystals, with no correction. The quench is many orders of magnitude faster than any real melt's, and the glass has no hydrogen or pores, so a deposited film may be denser or lighter. This composition may crystallise or unmix when it is really melted. In tests r²SCAN-D3 lowered the potential's resting cells by 20 to 75 meV/atom, so the potential's structures are approximate.", "check_against_measurements": "None of these values has been checked against measurements.", "atoms_in_the_cell": {"Ga": 12, "S": 10, "Te": 59}, "shows_crystalline_order": false, "formation_energy_ev_per_atom": -0.109, "r2scan_gap_ev": 0.304, "r2scan_gap_without_tail_states_ev": 0.979, "hse06_gap_ev": 0.469, "hse06_gap_without_tail_states_ev": 1.274, "relaxation": {"converged": true, "steps": 35, "energy_change_ev": -6.174, "largest_force_left_ev_per_angstrom": 0.058}, "structure_from_the_learned_potential": {"cubic_cell_side_angstrom": 13.964, "positions_angstrom": {"Ga": [[11.11, 10.203, 1.569], [0.047, 11.262, 3.582], [2.696, 11.832, 12.545], [5.921, 4.499, 9.934], [2.8, 3.187, 1.419], [13.087, 7.201, 0.378], [9.86, 6.758, 2.123], [2.382, 11.657, 5.894], [0.643, 8.583, 12.2], [3.45, 4.525, 7.729], [8.335, 9.558, 3.442], [5.516, 4.649, 13.419]], "S": [[8.22, 8.207, 1.61], [3.387, 3.889, 13.324], [4.279, 2.685, 6.61], [9.961, 11.099, 3.295], [12.45, 7.848, 12.281], [3.687, 4.211, 9.944], [1.777, 12.659, 3.985], [1.249, 8.011, 0.356], [11.831, 8.006, 2.216], [6.931, 3.868, 11.841]], "Te": [[5.493, 7.254, 13.365], [4.742, 1.982, 2.706], [12.264, 11.61, 5.527], [9.555, 4.331, 8.156], [13.215, 11.656, 1.149], [7.083, 3.194, 7.858], [3.673, 6.823, 2.07], [7.774, 7.798, 11.677], [0.436, 11.091, 11.533], [13.476, 0.693, 10.887], [2.321, 1.806, 5.511], [5.422, 0.588, 13.69], [1.01, 1.206, 7.955], [9.925, 4.777, 0.441], [8.755, 13.306, 5.512], [1.803, 4.988, 3.025], [0.562, 4.508, 11.938], [4.561, 12.71, 6.931], [11.718, 7.661, 6.678], [9.34, 1.943, 4.812], [12.785, 4.57, 0.363], [10.865, 1.267, 2.535], [4.728, 10.642, 11.378], [3.283, 9.637, 9.266], [3.802, 0.411, 9.769], [0.25, 11.478, 7.471], [5.672, 10.76, 0.756], [11.185, 0.349, 9.231], [4.903, 6.507, 6.761], [7.903, 13.827, 8.159], [12.576, 4.719, 10.017], [6.354, 0.319, 11.022], [13.473, 1.831, 3.599], [2.998, 11.278, 1.098], [11.948, 5.33, 5.194], [6.736, 3.831, 1.78], [9.468, 10.017, 13.465], [7.932, 11.083, 8.819], [6.011, 10.741, 3.53], [11.68, 9.914, 9.551], [6.123, 10.38, 6.787], [9.184, 5.599, 4.471], [2.989, 9.144, 5.313], [5.833, 5.894, 3.567], [2.301, 7.326, 10.547], [0.274, 7.456, 8.086], [0.95, 1.269, 1.245], [9.75, 7.964, 9.333], [0.687, 8.712, 3.921], [10.465, 11.628, 11.427], [8.133, 0.491, 0.884], [2.554, 0.564, 12.338], [12.368, 1.505, 6.951], [9.348, 0.761, 12.399], [8.579, 8.182, 5.681], [10.007, 4.112, 10.913], [12.043, 0.924, 13.357], [1.001, 5.071, 6.883], [6.316, 7.008, 9.204]]}}, "structure_relaxed_by_dft": {"cubic_cell_side_angstrom": 13.964, "positions_angstrom": {"Ga": [[10.974, 10.287, 1.646], [13.833, 11.641, 3.559], [2.79, 11.178, 12.421], [5.91, 4.172, 9.865], [2.88, 2.959, 1.239], [12.788, 7.06, 0.768], [9.501, 7.117, 2.377], [2.353, 11.976, 5.643], [0.366, 8.05, 12.506], [3.721, 4.533, 7.53], [8.197, 9.996, 3.897], [5.536, 4.245, 13.204]], "S": [[7.799, 8.561, 2.184], [3.351, 3.786, 13.19], [4.172, 2.844, 6.005], [9.989, 11.304, 3.457], [12.157, 7.45, 12.615], [3.781, 3.679, 9.57], [1.714, 12.897, 3.757], [0.995, 7.669, 0.712], [11.561, 8.176, 2.408], [6.827, 3.22, 11.66]], "Te": [[5.65, 6.875, 12.99], [4.835, 1.465, 2.188], [12.249, 12.095, 5.679], [9.37, 5.75, 8.351], [13.085, 11.647, 1.081], [7.256, 3.657, 7.525], [4.416, 6.572, 2.647], [8.299, 6.946, 12.138], [0.646, 10.377, 11.29], [13.403, 0.731, 11.121], [1.957, 2.746, 5.137], [5.457, 13.917, 13.323], [0.963, 1.001, 7.96], [9.328, 5.41, 0.365], [8.446, 13.771, 5.845], [2.117, 4.856, 2.989], [0.451, 3.716, 11.072], [4.437, 13.385, 6.599], [12.664, 8.438, 6.216], [8.877, 2.241, 4.529], [12.026, 4.532, 1.208], [10.562, 1.07, 2.717], [4.896, 10.297, 11.065], [3.201, 9.474, 8.485], [3.41, 13.854, 9.145], [0.388, 12.187, 7.481], [5.644, 11.201, 0.96], [10.915, 0.763, 9.273], [5.582, 6.328, 6.984], [8.081, 0.899, 8.34], [12.443, 4.426, 9.305], [6.597, 12.469, 11.116], [13.479, 2.916, 3.027], [3.022, 10.452, 0.98], [12.201, 5.83, 5.42], [6.901, 3.232, 1.386], [9.179, 10.111, 13.667], [8.222, 10.97, 8.146], [5.869, 11.375, 3.755], [10.984, 10.564, 9.343], [5.543, 10.816, 7.022], [9.487, 5.938, 4.731], [2.906, 9.379, 5.393], [6.335, 4.937, 3.601], [1.913, 6.382, 11.116], [0.971, 7.528, 8.731], [0.828, 1.352, 1.146], [11.425, 7.785, 9.188], [0.524, 8.964, 3.992], [10.988, 11.412, 11.972], [9.128, 13.214, 1.124], [2.788, 13.861, 12.544], [12.096, 1.697, 6.998], [9.032, 0.897, 12.826], [8.594, 8.819, 6.269], [10.003, 4.387, 10.72], [11.602, 1.865, 13.013], [1.264, 5.281, 6.948], [6.035, 6.821, 9.794]]}}, "run_times": ["a learned potential's quench at 0.5 K/ps in LAMMPS, 4 melts to a run, 4 runs (399 to 401 atoms): 6,390 to 7,494 s each on 4 vCPUs (AMD EPYC).", "a learned potential's quench of 6 small cells in LAMMPS (81 atoms): 294 s on 4 vCPUs (AMD EPYC).", "r²SCAN-D3 relaxation, 6 runs (79 to 81 atoms): 417 to 744 s each on 16 vCPUs (AMD EPYC, Intel Xeon).", "r²SCAN-D3 single point, 6 runs (79 to 81 atoms): 9 to 40 s each on 16 vCPUs (AMD EPYC, Intel Xeon).", "HSE06 single point, 6 runs (79 to 81 atoms): 26 to 56 s each on 16 vCPUs (AMD EPYC)."]}